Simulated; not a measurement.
{"series": "Ordered monolayers: R = 11-hydroxyundecyl; bare Ta(110); 5.21 molecules per nm²", "what_changes": "the head", "about": "These values are gathered from the members' own records, and the series may have further members that aren't given here. A pair of members is compared in the methods that have both. The methods disagree on it if two put it in opposite orders, each by more than any stated margin, and it's otherwise too close to tell if one is within that margin. Signs are counted likewise. A percentage is null where the mean size is within the margin. Agreement between methods doesn't show that they're right.", "quantities": [{"quantity": "the energy of the equation, per molecule, in eV", "methods_and_checks": ["Plane-wave PAW DFT in VASP 6.6.1, at 0 K with no vibrations. rev-vdW-DF2 relaxed the structures, and r²SCAN+rVV10, optB88-vdW and BEEF-vdW are single points on those. These calculations missed our marks against measured monolayers, as their changes of work function are off by 69 to 87%, mostly too negative, and their energies are unchecked. A second, harder search of 55 random layers found a packing over 0.1 eV lower for 3 of them, by up to 0.3 eV (16%). It moved their changes of work function, which depend strongly on the packing, by about 0.14 eV (12%) on average, and by up to 1.6 eV."], "members": [{"member": "R–COOH → RCOO* + ½ H₂", "note": "A carboxylate has bent over, and binds through its carbon too, with two single C–O bonds. Its dipole is unlike the upright form's.", "rev-vdW-DF2": -4.11, "r²SCAN+rVV10": -4.46, "optB88-vdW": -4.49, "BEEF-vdW": -3.47}, {"member": "R–PO(OH)₂ → RPO₃H* + ½ H₂", "rev-vdW-DF2": -3.82, "r²SCAN+rVV10": -4.09, "optB88-vdW": -4.33, "BEEF-vdW": -3.05}, {"member": "R–SH → RS* + ½ H₂", "rev-vdW-DF2": -3.59, "r²SCAN+rVV10": -3.91, "optB88-vdW": -3.91, "BEEF-vdW": -2.94}], "agreement": {"margin": 0.1, "all methods": {"on_each_member's_sign": {"agree": 3, "disagree": 0}, "on_each_pair's_order": {"agree": 3, "disagree": 0}}, "r²SCAN+rVV10 against rev-vdW-DF2": {"on_each_member's_sign": {"agree": 3, "disagree": 0}, "on_each_pair's_order": {"agree": 3, "disagree": 0}, "mean_difference": -0.313, "mean_absolute_difference_as_percent_of_the_mean_size": 8.2, "mean_absolute_difference_in_changes_between_members_as_percent_of_their_mean_size": 15.4}, "optB88-vdW against rev-vdW-DF2": {"on_each_member's_sign": {"agree": 3, "disagree": 0}, "on_each_pair's_order": {"agree": 3, "disagree": 0}, "mean_difference": -0.403, "mean_absolute_difference_as_percent_of_the_mean_size": 10.5, "mean_absolute_difference_in_changes_between_members_as_percent_of_their_mean_size": 36.5}, "BEEF-vdW against rev-vdW-DF2": {"on_each_member's_sign": {"agree": 3, "disagree": 0}, "on_each_pair's_order": {"agree": 3, "disagree": 0}, "mean_difference": 0.687, "mean_absolute_difference_as_percent_of_the_mean_size": 17.9, "mean_absolute_difference_in_changes_between_members_as_percent_of_their_mean_size": 25.0}}}, {"quantity": "the change of work function, in eV", "methods_and_checks": ["Plane-wave PAW DFT in VASP 6.6.1, at 0 K with no vibrations. rev-vdW-DF2 relaxed the structures, and r²SCAN+rVV10, optB88-vdW and BEEF-vdW are single points on those. These calculations missed our marks against measured monolayers, as their changes of work function are off by 69 to 87%, mostly too negative, and their energies are unchecked. A second, harder search of 55 random layers found a packing over 0.1 eV lower for 3 of them, by up to 0.3 eV (16%). It moved their changes of work function, which depend strongly on the packing, by about 0.14 eV (12%) on average, and by up to 1.6 eV."], "members": [{"member": "R–COOH → RCOO* + ½ H₂", "note": "A carboxylate has bent over, and binds through its carbon too, with two single C–O bonds. Its dipole is unlike the upright form's.", "rev-vdW-DF2": -0.77, "r²SCAN+rVV10": -0.92, "optB88-vdW": -0.67, "BEEF-vdW": -0.63}, {"member": "R–PO(OH)₂ → RPO₃H* + ½ H₂", "rev-vdW-DF2": -1.87, "r²SCAN+rVV10": -2.1, "optB88-vdW": -1.84, "BEEF-vdW": -1.8}, {"member": "R–SH → RS* + ½ H₂", "rev-vdW-DF2": -1.94, "r²SCAN+rVV10": -2.14, "optB88-vdW": -1.9, "BEEF-vdW": -1.86}], "agreement": {"margin": 0.3, "all methods": {"on_each_member's_sign": {"agree": 3, "disagree": 0}, "on_each_pair's_order": {"agree": 2, "disagree": 0, "too_close_to_tell": 1}}, "r²SCAN+rVV10 against rev-vdW-DF2": {"on_each_member's_sign": {"agree": 3, "disagree": 0}, "on_each_pair's_order": {"agree": 2, "disagree": 0, "too_close_to_tell": 1}, "mean_difference": -0.193, "mean_absolute_difference_as_percent_of_the_mean_size": 12.7, "mean_absolute_difference_in_changes_between_members_as_percent_of_their_mean_size": 6.8}, "optB88-vdW against rev-vdW-DF2": {"on_each_member's_sign": {"agree": 3, "disagree": 0}, "on_each_pair's_order": {"agree": 2, "disagree": 0, "too_close_to_tell": 1}, "mean_difference": 0.0567, "mean_absolute_difference_as_percent_of_the_mean_size": 3.7, "mean_absolute_difference_in_changes_between_members_as_percent_of_their_mean_size": 6.0}, "BEEF-vdW against rev-vdW-DF2": {"on_each_member's_sign": {"agree": 3, "disagree": 0}, "on_each_pair's_order": {"agree": 2, "disagree": 0, "too_close_to_tell": 1}, "mean_difference": 0.0967, "mean_absolute_difference_as_percent_of_the_mean_size": 6.3, "mean_absolute_difference_in_changes_between_members_as_percent_of_their_mean_size": 6.0}}}]}